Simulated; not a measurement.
{"property": "segregation of a dopant, solute or vacancy to a planar fault", "host": "C", "host_structure": "diamond-cubic", "fault": "coherent twin boundary on (1 1 1)", "guest": "Sc on a site of C, at a charge of −1", "series": ["Guests on sites of C at the coherent twin boundary on (1 1 1) in diamond-cubic C"], "definition": "A segregation energy is that of the cell with the guest at a site, less that with it at the reference, 9.0 Å from the fault's middle. A negative one means that the fault binds the guest. The cell has a uniform background of opposite charge, and no free carriers. The record is for this charge alone, which needn't be the stable one.", "method": "r²SCAN, with plane waves and PAW, in a fixed periodic cell of 432 sites, in which the faults lie 19 Å apart and the guest 8.7 Å from its images. The learned potential PET-MAD, which knows no charge, relaxed 24 starts, with the guest or its neighbours pushed off each site. r²SCAN relaxed every atom, from each ideal site and from a form off it, shaken and without symmetry. The plane waves faded out smoothly about a cutoff of 390 eV, with Gaussian smearing of 0.01 eV, and energies are taken to zero width. The k-mesh was 3×3×1, shifted off Γ. The DFT code's search for lower electronic states ran on each final structure, and included magnetic ones. HSE06 and PBEsol repeated the main sites as single points on r²SCAN's structures, at 390 and 390 eV. The structures were scaled by 0.998 for PBEsol, which brings the pure host to that functional's own volume. There is no spin–orbit coupling, and no vibration or temperature. Neighbours are listed out to 1.88 Å, or to 1.22 times the nearest one's distance if that is more.", "known_errors": "No segregation energy has been checked against a measurement. Wider or longer cells moved ten guests' energies by 0.003 eV (3%) on average, and at most by 0.019. A search with about three times the starts, and harder shakes, changed one of 32 cases drawn at random by over 0.01 eV: an interstitial H, by 0.08. None of those guests had a lone pair.", "segregation_energy_on_the_site_nearest_the_fault's_middle_eV": {"r2SCAN": -0.169, "HSE06": -0.183, "PBEsol": -0.138}, "agreement": "The methods agree on the sign. They span 0.045, or 28% of their mean size.", "lowest_site_near_the_fault": {"height_ang": -1.3, "segregation_energy_eV": {"r2SCAN": -0.779, "HSE06": -0.784, "PBEsol": -0.742}}, "sites": [{"height_ang": -0.78, "segregation_energy_eV": {"r2SCAN": -0.169, "HSE06": -0.183, "PBEsol": -0.138}, "r2SCAN": {"without_the_guest": {"stacking": "hexagonal", "neighbours_ang": "3 C at 1.543, 1 C at 1.565", "bader_charge_e": -0.01}, "neighbours_ang": "1 C at 1.876, 3 C at 1.907", "move_off_the_site_ang": 0.1, "bader_charge_e": 1.47, "gap_on_a_mesh_that_misses_the_band_edges_eV": 1.99}}, {"height_ang": -1.3, "segregation_energy_eV": {"r2SCAN": -0.779, "HSE06": -0.784, "PBEsol": -0.742}, "r2SCAN": {"without_the_guest": {"stacking": "cubic", "neighbours_ang": "4 C at 1.542", "bader_charge_e": 0.01}, "neighbours_ang": "3 C at 1.899, 1 C at 1.962", "move_off_the_site_ang": 0.15, "bader_charge_e": 1.5, "gap_on_a_mesh_that_misses_the_band_edges_eV": 1.99}}, {"height_ang": -2.84, "segregation_energy_eV": {"r2SCAN": 0.249}, "r2SCAN": {"without_the_guest": {"stacking": "cubic", "neighbours_ang": "4 C at 1.541", "bader_charge_e": 0.0}, "neighbours_ang": "3 C at 1.889, 1 C at 1.896", "move_off_the_site_ang": 0.04, "bader_charge_e": 1.47, "gap_on_a_mesh_that_misses_the_band_edges_eV": 1.98}}, {"height_ang": -3.35, "segregation_energy_eV": {"r2SCAN": 0.03}, "r2SCAN": {"without_the_guest": {"stacking": "cubic", "neighbours_ang": "4 C at 1.542", "bader_charge_e": 0.0}, "neighbours_ang": "1 C at 1.885, 3 C at 1.900", "move_off_the_site_ang": 0.06, "bader_charge_e": 1.47, "gap_on_a_mesh_that_misses_the_band_edges_eV": 2.0}}, {"height_ang": -7.46, "segregation_energy_eV": {"r2SCAN": 0.001}, "r2SCAN": {"without_the_guest": {"stacking": "cubic", "neighbours_ang": "4 C at 1.541", "bader_charge_e": 0.0}, "neighbours_ang": "1 C at 1.884, 3 C at 1.900", "move_off_the_site_ang": 0.06, "bader_charge_e": 1.47, "gap_on_a_mesh_that_misses_the_band_edges_eV": 1.94}}, {"height_ang": -9.01, "role": "the reference", "stands_at_eV": 0.0, "r2SCAN": {"without_the_guest": {"stacking": "cubic", "neighbours_ang": "4 C at 1.541", "bader_charge_e": 0.0}, "neighbours_ang": "1 C at 1.884, 3 C at 1.900", "move_off_the_site_ang": 0.06, "bader_charge_e": 1.47, "gap_on_a_mesh_that_misses_the_band_edges_eV": 1.93}}], "clean_fault_r2SCAN": {"energy_mJ_per_m2": 122, "expansion_along_the_normal_ang": 0.028, "volume_for_each_site_ang3": 5.65}, "perfect_crystal_r2SCAN": {"space_group": "Fd-3m (227)", "unstrained_cell_to_which_the_indices_refer": {"a_ang": 3.56, "b_ang": 3.56, "c_ang": 3.56, "alpha": 90.0, "beta": 90.0, "gamma": 90.0}, "bulk_modulus_at_fixed_shape_and_sites_GPa": 452, "unstrained_gap_eV": 4.36}, "structures_r2SCAN": {"about": "The atoms are those nearest the guest, in Å from it, with z along the fault's normal.", "cell_ang": [[7.551, -4.36, 0.0], [0.0, 8.72, 0.0], [0.0, 0.0, 37.051]], "at_a_height_of_-0.78_ang": ["Sc 0.000 0.000 0.000", "C 0.000 0.000 1.876", "C -1.516 0.875 -0.755", "C 0.000 -1.751 -0.755", "C 1.517 0.875 -0.755", "C -1.271 0.734 2.066", "C 0.000 -1.468 2.066", "C 1.272 0.734 2.066", "C -2.562 0.028 -0.131", "C -1.305 2.205 -0.131", "C 1.306 2.205 -0.131", "C 2.563 0.028 -0.131", "C -1.257 -2.233 -0.131", "C 1.257 -2.233 -0.131", "C -1.302 0.752 -2.211", "C 0.000 -1.504 -2.211", "C 1.303 0.752 -2.211"], "at_the_reference": ["Sc 0.000 0.000 0.000", "C -0.001 0.000 1.884", "C 1.525 0.881 -0.712", "C -0.001 -1.761 -0.712", "C -1.526 0.881 -0.712", "C 1.266 -0.731 2.076", "C -1.267 -0.731 2.076", "C -0.001 1.463 2.076", "C 2.561 0.026 -0.089", "C 1.258 -2.231 -0.089", "C 1.302 2.206 -0.089", "C -1.260 -2.231 -0.089", "C -2.562 0.026 -0.088", "C -1.304 2.206 -0.088", "C 1.303 0.753 -2.168", "C -0.001 -1.505 -2.168", "C -1.304 0.753 -2.168"]}, "run_times": ["r²SCAN relaxation of the perfect crystal, in the DFT code (2 atoms): 6 s on 8 vCPUs (AMD EPYC).", "r²SCAN relaxation of a fault, with single points of it and of the perfect crystal, in the DFT code (36 atoms): 49 s on 16 vCPUs (AMD EPYC).", "a search of a guest's sites and forms on the learned potential PET-MAD (432 atoms): 458 s on 32 vCPUs (AMD EPYC).", "r²SCAN runs of the wide cell without a guest, in the DFT code, 2 runs (432 atoms): 48 to 302 s each on 16 vCPUs (AMD EPYC, AMD EPYC 9755).", "r²SCAN relaxation and single point of a guest at one site, in the DFT code, 12 runs (432 atoms): 689 to 2,284 s each on 16 vCPUs (AMD EPYC, Intel Xeon).", "HSE06 single points on r²SCAN's structures, in the DFT code (432 atoms): 3,410 s on 32 vCPUs (AMD EPYC).", "PBEsol search for the perfect crystal's volume, in the DFT code (2 atoms): 3 s on 8 vCPUs (AMD EPYC).", "PBEsol single points on r²SCAN's structures, in the DFT code, 3 runs (432 atoms): 379 to 395 s each on 16 vCPUs (Intel Xeon)."]}